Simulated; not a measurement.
{"subject": "Diffusion of Sc along the (11-22)[1-100] symmetric tilt boundary of Ru (hcp)", "series": ["Solutes and the host's own atoms diffusing along the (11-22)[1-100] symmetric tilt boundary of Ru (hcp), in which the moving element changes", "Diffusion of Sc along grain boundaries of Ru (hcp), in which the boundary changes", "Diffusion of Sc along the (11-22)[1-100] symmetric tilt boundary of metals, in which the host changes"], "method": "Plane-wave PAW r²SCAN, at a cutoff of 450 eV, with no spin–orbit coupling, zero-point energy, tunnelling or entropy. The periodic cell has 176 sites and one defect, 10.1 Å from its images. Its size is fixed, as are the atoms at its second boundary, 12.7 Å away. The perfect crystal's cell has 96 sites, and meshes that are about as dense. A learned potential proposed the defect's forms and the hops between them, some of several atoms at once, within about 4.5 Å of the boundary. An optimiser of ours then relaxed on r²SCAN's forces the forms that might be lowest, and the forms and saddles of the lowest routes, aiming at 0.03 eV/Å, on 4 k-points and with a Gaussian smearing of 0.25 eV. Those runs had no spin. It passed by those of the host's hops that the potential, corrected by the case's DFT results, put about 0.3 eV or more under their route's top. Hops in which atoms pass from site to site in a ring round the cell were left out. Each relaxed hop was traced from end to end, in steps that move no atom by more than about 1 Å, so a short one may have no points but its ends and its top. No frequencies were calculated. Each energy is a single point on 25 k-points, with a search for lower electronic states, extrapolated from a smearing of 0.15 eV. There the program solves a few k-points and interpolates to the rest, and the search's trials take a coarser mesh. The other methods are such single points on r²SCAN's deciding structures, on 25 k-points, scaled to their own volume of Ru: PBEsol (360 eV, lengths × 0.9954) and RPBE (360 eV, lengths × 1.0116). Lengths, charges and moments are r²SCAN's. A route is a chain of hops that carries Sc on without end, at least partly along the named direction, and its migration barrier is its highest point over that defect's lowest form. A guest and its vacancy or extra atom travel together, within about half the cell's width, so routes on which they part are left out. Each activation energy counts from the lowest state in its own cell, so where the boundary binds the mover it can have a higher one than the crystal and still carry more. An activation energy adds the cost of forming that defect from the lowest state of Sc in the same cell, with the host's atoms taken from or given to the perfect crystal.", "known_errors": "In random cases without a gap, a second search, twice as hard and on another potential, changed the easiest direction's value by 0.03 eV on average (2% of the mean value), and by over 0.1 eV in 4 of 32, and the other direction's by 0.02 eV on average (1% of the mean value), and by over 0.1 eV in 3 of 32. In tests, mostly of metals' grain boundaries, a new search in a cell of about twice the area changed the easiest direction's value by 0.15 eV on average (8% of the mean value), and by over 0.1 eV in 7 of 12, and the other direction's by 0.13 eV on average (6% of the mean value), and by over 0.1 eV in 3 of 11. One ordered boundary or interface at 0 K isn't a real one, which is more disordered and has many routes.", "lab_check": "This sort missed its lab check, of activation energies in metals. Differences between guests in one metal were off by 0.41 eV, or 148% of their measured size. Differences between metals' self-diffusion were off by 0.50 eV, or 54% of their measured size. Most guests' measurements are of the triple product, which includes segregation, and were compared with the route's top over the guest in the perfect crystal. The median of three of our higher-energy boundaries stood for a polycrystal. Each was taken in its easiest direction, though a real polycrystal needs the harder ones too.", "clean_boundary": {"method": "r²SCAN", "crystal": "hcp", "disorientation_deg": 64.8, "energy_J_m2": 0.768, "excess_volume_A": 0.13, "work_of_separation_J_m2": 6.07, "roomiest_hole_radius_A": 2.03, "roomiest_hole_radius_in_the_bulk_A": 1.89, "repeat_in_coincidence_cells": 1, "found_by": "A search of 2,347 trials on interatomic potentials, ranked by the learned PET-MAD, varied the grains' slide, the boundary's number of atoms and its repeat, at the crystal's composition. r²SCAN relaxed the lowest candidates, and this is the lowest of those that ended soundly, or the simplest that ties with it."}, "in_the_perfect_crystal": [{"defect": "Sc on a site", "searched": {"PET-MAD": {"starts": 5, "forms": 1}, "r²SCAN": {"forms": 1}}, "forms": [{"form": "A", "Sc": {"neighbours_A": {"Ru": [2.7, 2.7, 2.7, 2.7, 2.7, 2.7, 2.75, 2.75, 2.75, 2.76, 2.76, 2.76]}, "next_atom_beyond_those_A": 3.77, "Voronoi_volume_A3": 14.4, "from_the_nearest_Ru_site_A": 0.0, "Bader_charge_e": 1.5}, "over_the_lowest_form_eV": {"r²SCAN": 0.0}}], "lowest_form_over_the_lowest_state_of_Sc_here_eV": {"r²SCAN": 0.0, "PBEsol": 0.0, "RPBE": 0.0}}, {"defect": "Sc in place of Ru, with one Ru vacancy", "searched": {"PET-MAD": {"starts": 40, "forms": 8, "paths": 32}, "r²SCAN": {"forms": 4, "paths": 3}}, "forms": [{"form": "A", "Sc": {"neighbours_A": {"Ru": [2.63, 2.63, 2.65, 2.66, 2.76, 2.76, 2.79, 2.88, 2.88, 2.88, 2.88]}, "next_atom_beyond_those_A": 3.57, "Voronoi_volume_A3": 16.3, "from_the_nearest_Ru_site_A": 0.28, "Bader_charge_e": 1.52}, "emptiest_Ru_site_before_it_was_emptied": {"neighbours_A": {"Ru": [2.64, 2.64, 2.64, 2.64, 2.64, 2.64, 2.7, 2.7, 2.7, 2.7, 2.7, 2.7]}, "next_atom_beyond_those_A": 3.78, "Voronoi_volume_A3": 13.5}, "nearest_atom_to_that_site_now_A": 2.37, "Sc_to_that_A": 2.37, "over_the_lowest_form_eV": {"r²SCAN": 0.0}}, {"form": "B", "Sc": {"neighbours_A": {"Ru": [2.64, 2.64, 2.67, 2.7, 2.71, 2.71, 2.8, 2.8, 2.85, 2.86, 2.99]}, "next_atom_beyond_those_A": 3.56, "Voronoi_volume_A3": 16.1, "from_the_nearest_Ru_site_A": 0.25, "Bader_charge_e": 1.51}, "emptiest_Ru_site_before_it_was_emptied": {"neighbours_A": {"Ru": [2.64, 2.64, 2.64, 2.64, 2.64, 2.64, 2.7, 2.7, 2.7, 2.7, 2.7, 2.7]}, "next_atom_beyond_those_A": 3.78, "Voronoi_volume_A3": 13.5}, "nearest_atom_to_that_site_now_A": 2.46, "Sc_to_that_A": 2.46, "over_the_lowest_form_eV": {"r²SCAN": 0.09}}, {"form": "C", "Sc": {"neighbours_A": {"Ru": [2.7, 2.7, 2.7, 2.7, 2.71, 2.71, 2.75, 2.75, 2.76, 2.76, 2.76, 2.76]}, "next_atom_beyond_those_A": 3.77, "Voronoi_volume_A3": 14.4, "from_the_nearest_Ru_site_A": 0.01, "Bader_charge_e": 1.5}, "emptiest_Ru_site_before_it_was_emptied": {"neighbours_A": {"Ru": [2.64, 2.64, 2.64, 2.64, 2.64, 2.64, 2.7, 2.7, 2.7, 2.7, 2.7, 2.7]}, "next_atom_beyond_those_A": 3.78, "Voronoi_volume_A3": 13.5}, "nearest_atom_to_that_site_now_A": 2.61, "Sc_to_that_A": 4.67, "over_the_lowest_form_eV": {"r²SCAN": 0.32}}], "lowest_form_over_the_lowest_state_of_Sc_here_eV": {"r²SCAN": 2.48, "PBEsol": 2.67, "RPBE": 2.31}, "main_hops": [{"hop": 1, "between_forms": ["B", "B"], "atoms_that_move_A": [["Sc", 2.21]], "Sc_at_the_top": {"neighbours_A": {"Ru": [2.45, 2.49, 2.49, 2.55, 2.93, 2.93, 2.93, 2.93]}, "next_atom_beyond_those_A": 3.5, "Voronoi_volume_A3": 17.6, "Bader_charge_e": 1.49}, "top_over_its_two_ends_eV": {"r²SCAN": [0.63, 0.63]}, "top_over_the_lowest_form_eV": {"r²SCAN": 0.72}}, {"hop": 2, "between_forms": ["B", "one that isn't listed"], "atoms_that_move_A": [["Ru", 2.63]], "Ru_at_the_top": {"neighbours_A": {"Ru": [2.39, 2.45, 2.45, 2.56, 2.8, 2.8, 2.9, 2.9]}, "next_atom_beyond_those_A": 3.31, "Voronoi_volume_A3": 16.8, "Bader_charge_e": 0.03}, "top_over_the_lowest_form_eV": {"r²SCAN": 2.26}}, {"hop": 3, "between_forms": ["B", "C"], "atoms_that_move_A": [["Ru", 2.61]], "Ru_at_the_top": {"neighbours_A": {"Ru": [2.4, 2.44, 2.44, 2.55, 2.81, 2.81, 2.83, 2.83]}, "next_atom_beyond_those_A": 3.44, "Voronoi_volume_A3": 16.7, "Bader_charge_e": 0.04}, "top_over_its_two_ends_eV": {"r²SCAN": [2.24, 2.01]}, "top_over_the_lowest_form_eV": {"r²SCAN": 2.33}}], "lowest_route_in_any_direction": {"hops_in_a_repeat": 6, "repeat_A": 2.7, "highest_hop": 3, "migration_barrier_eV": {"r²SCAN": 2.33, "PBEsol": 2.4, "RPBE": 2.15}}}, {"defect": "Sc as an interstitial, or on a site beside an interstitial Ru atom", "not_calculated": "The learned potential put this defect's forms, and any routes that it found, over 1 eV above another's."}], "at_the_boundary": [{"defect": "Sc on a site", "searched": {"PET-MAD": {"starts": 20, "forms": 4}, "r²SCAN": {"forms": 2}}, "forms": [{"form": "A", "Sc": {"height_A": 0.0, "neighbours_A": {"Ru": [2.68, 2.75, 2.75, 2.76, 2.76, 2.76, 2.76, 2.77, 2.77, 2.8, 2.82, 2.82]}, "next_atom_beyond_those_A": 3.7, "Voronoi_volume_A3": 15.2, "from_the_nearest_Ru_site_A": 0.1, "Bader_charge_e": 1.52}, "over_the_lowest_form_eV": {"r²SCAN": 0.0}}], "lowest_form_over_the_lowest_state_of_Sc_here_eV": {"r²SCAN": 0.0, "PBEsol": 0.0, "RPBE": 0.0}}, {"defect": "Sc in place of Ru, with one Ru vacancy", "searched": {"PET-MAD": {"starts": 164, "forms": 133, "paths": 415}, "r²SCAN": {"forms": 12, "paths": 10, "further_tops_looked_at": 3}}, "forms": [{"form": "A", "Sc": {"height_A": 0.01, "neighbours_A": {"Ru": [2.53, 2.59, 2.66, 2.88, 2.89, 2.95, 2.95]}, "next_atom_beyond_those_A": 3.28, "Voronoi_volume_A3": 18.7, "from_the_nearest_Ru_site_A": 1.24, "Bader_charge_e": 1.57}, "emptiest_Ru_site_before_it_was_emptied": {"height_A": 1.25, "neighbours_A": {"Ru": [2.5, 2.61, 2.63, 2.65, 2.65, 2.67, 2.67, 2.67, 2.68, 2.75, 2.76]}, "next_atom_beyond_those_A": 3.64, "Voronoi_volume_A3": 13.8}, "nearest_atom_to_that_site_now_A": 1.27, "Sc_to_that_A": 1.27, "over_the_lowest_form_eV": {"r²SCAN": 0.0}}, {"form": "B", "Sc": {"height_A": 1.08, "neighbours_A": {"Ru": [2.5, 2.59, 2.7, 2.75, 2.75, 2.82, 2.83, 2.83, 2.89, 2.93]}, "next_atom_beyond_those_A": 3.33, "Voronoi_volume_A3": 16.8, "from_the_nearest_Ru_site_A": 0.31, "Bader_charge_e": 1.5}, "emptiest_Ru_site_before_it_was_emptied": {"height_A": 0.0, "neighbours_A": {"Ru": [2.65, 2.65, 2.67, 2.67, 2.69, 2.69, 2.73, 2.73, 2.75, 2.75, 2.76, 2.76]}, "next_atom_beyond_those_A": 3.81, "Voronoi_volume_A3": 14.2}, "nearest_atom_to_that_site_now_A": 2.37, "Sc_to_that_A": 2.37, "over_the_lowest_form_eV": {"r²SCAN": 1.12}}, {"form": "C", "Sc": {"height_A": 1.2, "neighbours_A": {"Ru": [2.53, 2.68, 2.68, 2.69, 2.72, 2.74, 2.74, 2.75, 2.77, 2.78, 2.8]}, "next_atom_beyond_those_A": 3.54, "Voronoi_volume_A3": 14.7, "from_the_nearest_Ru_site_A": 0.08, "Bader_charge_e": 1.47}, "emptiest_Ru_site_before_it_was_emptied": {"height_A": 1.25, "neighbours_A": {"Ru": [2.5, 2.61, 2.63, 2.65, 2.65, 2.67, 2.67, 2.67, 2.68, 2.75, 2.76]}, "next_atom_beyond_those_A": 3.64, "Voronoi_volume_A3": 13.8}, "nearest_atom_to_that_site_now_A": 2.26, "Sc_to_that_A": 3.63, "over_the_lowest_form_eV": {"r²SCAN": 1.24}}, {"form": "D", "Sc": {"height_A": 1.21, "neighbours_A": {"Ru": [2.51, 2.67, 2.68, 2.72, 2.72, 2.72, 2.73, 2.75, 2.76, 2.77, 2.84]}, "next_atom_beyond_those_A": 3.56, "Voronoi_volume_A3": 14.7, "from_the_nearest_Ru_site_A": 0.06, "Bader_charge_e": 1.47}, "emptiest_Ru_site_before_it_was_emptied": {"height_A": 1.25, "neighbours_A": {"Ru": [2.5, 2.61, 2.63, 2.65, 2.65, 2.67, 2.67, 2.67, 2.68, 2.75, 2.76]}, "next_atom_beyond_those_A": 3.64, "Voronoi_volume_A3": 13.8}, "nearest_atom_to_that_site_now_A": 2.37, "Sc_to_that_A": 3.62, "over_the_lowest_form_eV": {"r²SCAN": 1.33}}], "lowest_form_over_the_lowest_state_of_Sc_here_eV": {"r²SCAN": 1.52, "PBEsol": 1.63, "RPBE": 1.39}, "main_hops": [{"hop": 1, "between_forms": ["one that isn't listed", "D"], "atoms_that_move_A": [["Ru", 2.28]], "Ru_at_the_top": {"height_A": 0.08, "neighbours_A": {"Ru": [2.51, 2.54, 2.57, 2.73, 2.81, 2.98, 3.11], "Sc": [2.86]}, "next_atom_beyond_those_A": 3.27, "Voronoi_volume_A3": 17.8, "Bader_charge_e": 0.0, "moment_muB": 0.87}, "top_over_the_lowest_form_eV": {"r²SCAN": 2.06}}, {"hop": 2, "between_forms": ["A", "C"], "atoms_that_move_A": [["Ru", 2.6], ["Sc", 1.21]], "Sc_at_the_top": {"height_A": 1.05, "neighbours_A": {"Ru": [2.53, 2.6, 2.66, 2.7, 2.7, 2.75, 2.8, 2.81, 2.84, 2.86, 2.92]}, "next_atom_beyond_those_A": 3.38, "Voronoi_volume_A3": 15.2, "Bader_charge_e": 1.49}, "top_over_its_two_ends_eV": {"r²SCAN": [2.06, 0.82]}, "top_over_the_lowest_form_eV": {"r²SCAN": 2.06}}, {"hop": 3, "between_forms": ["A", "D"], "atoms_that_move_A": [["Ru", 2.56], ["Sc", 1.23]], "Sc_at_the_top": {"height_A": 1.09, "neighbours_A": {"Ru": [2.52, 2.61, 2.64, 2.75, 2.78, 2.79, 2.79, 2.8, 2.81, 2.82, 2.83]}, "next_atom_beyond_those_A": 3.34, "Voronoi_volume_A3": 15.1, "Bader_charge_e": 1.48}, "top_over_its_two_ends_eV": {"r²SCAN": [2.09, 0.75]}, "top_over_the_lowest_form_eV": {"r²SCAN": 2.09}}, {"hop": 4, "between_forms": ["B", "C"], "atoms_that_move_A": [["Ru", 2.7]], "Ru_at_the_top": {"height_A": 0.6, "neighbours_A": {"Ru": [2.32, 2.45, 2.53, 2.75, 2.79, 2.96], "Sc": [2.89]}, "next_atom_beyond_those_A": 3.01, "Voronoi_volume_A3": 17.6, "Bader_charge_e": 0.01}, "top_over_its_two_ends_eV": {"r²SCAN": [1.54, 1.42]}, "top_over_the_lowest_form_eV": {"r²SCAN": 2.66}}], "lowest_route_along_[1-100]": {"hops_in_a_repeat": 20, "repeat_A": {"[1-100]": 4.68, "[11-2-3]": 0.0}, "highest_hop": 4, "migration_barrier_eV": {"r²SCAN": 2.66, "PBEsol": 2.8, "RPBE": 2.51}}, "lowest_route_along_[11-2-3]": {"hops_in_a_repeat": 10, "repeat_A": {"[1-100]": 0.0, "[11-2-3]": 5.05}, "highest_hop": 3, "migration_barrier_eV": {"r²SCAN": 2.09, "PBEsol": 2.18, "RPBE": 1.98}}}, {"defect": "Sc as an interstitial, or on a site beside an interstitial Ru atom", "not_calculated": "The learned potential put this defect's forms, and any routes that it found, over 1 eV above another's."}], "result": {"in the perfect crystal": {"carried_in_r²SCAN_by": "Sc in place of Ru, with one Ru vacancy", "activation_energy_eV": {"r²SCAN": 4.81, "PBEsol": 5.08, "RPBE": 4.46}}, "along [1-100]": {"carried_in_r²SCAN_by": "Sc in place of Ru, with one Ru vacancy", "activation_energy_eV": {"r²SCAN": 4.18, "PBEsol": 4.43, "RPBE": 3.9}}, "along [11-2-3]": {"carried_in_r²SCAN_by": "Sc in place of Ru, with one Ru vacancy", "activation_energy_eV": {"r²SCAN": 3.61, "PBEsol": 3.81, "RPBE": 3.37}}, "segregation_energy_eV_negative_if_bound": {"r²SCAN": -0.53, "PBEsol": -0.55, "RPBE": -0.51}, "easiest_top_over_the_lowest_state_in_the_perfect_crystal_eV": {"r²SCAN": 3.08, "PBEsol": 3.26, "RPBE": 2.86}, "easiest_direction_less_the_perfect_crystal_eV": {"r²SCAN": -1.2, "PBEsol": -1.27, "RPBE": -1.09}, "agreement": "The methods agree on the sign. In r²SCAN, PBEsol and RPBE the activation energy is lower along the boundary. They span 0.18 eV, or 14% of the largest.", "with_the_segregation_energy_counted": {"about": "That difference plus the segregation energy is the change in the activation energy of the flux of Sc, while it's dilute and in equilibrium with the perfect crystal. A strongly bound one soon fills its sites, and then gains less.", "easiest_direction_less_the_perfect_crystal_eV": {"r²SCAN": -1.73, "PBEsol": -1.82, "RPBE": -1.6}, "agreement": "The methods agree on the sign. In r²SCAN, PBEsol and RPBE that flux has a lower activation energy along the boundary. They span 0.22 eV, or 12% of the largest."}, "log10_rates": {"about": "The common logarithm of (kT/h) exp(−E/kT), per second, with that activation energy as E. The prefactor is assumed, and entropies and correlation are left out, so it may be off by a few powers of ten.", "at_100_C": {"easiest direction": {"r²SCAN": -35.9, "PBEsol": -38.6, "RPBE": -32.6, "spread": 6.0}, "perfect crystal": {"r²SCAN": -52.1, "PBEsol": -55.7, "RPBE": -47.3, "spread": 8.4}}, "at_400_C": {"easiest direction": {"r²SCAN": -13.9, "PBEsol": -15.4, "RPBE": -12.1, "spread": 3.3}, "perfect crystal": {"r²SCAN": -22.9, "PBEsol": -24.9, "RPBE": -20.2, "spread": 4.7}}}}, "structures": {"of": "Sc in place of Ru, with one Ru vacancy, at the boundary, relaxed in r²SCAN", "cell_A": [[9.3673, 5.0477, 0.0], [0.0, 10.0955, 0.0], [0.0, 0.0, 25.3809]], "boundary_at_z_A": 12.69, "symbols": "Ru Ru Ru Ru Ru Ru Ru Ru Ru Ru Ru Ru Ru Ru Ru Ru Ru Ru Ru Ru Ru Ru Ru Ru Ru Ru Ru Ru Ru Ru Ru Ru Ru Ru Ru Ru Ru Ru Ru Ru Ru Ru Ru Ru Ru Ru Ru Ru Ru Ru Ru Ru Ru Ru Ru Ru Ru Ru Ru Ru Ru Ru Ru Ru Ru Ru Ru Ru Ru Ru Ru Ru Ru Ru Ru Ru Ru Ru Ru Ru Ru Ru Ru Ru Ru Ru Ru Ru Ru Ru Ru Ru Ru Ru Ru Ru Ru Ru Ru Ru Ru Ru Ru Ru Ru Ru Ru Ru Ru Ru Ru Ru Ru Ru Ru Ru Ru Ru Ru Ru Ru Ru Ru Ru Ru Ru Ru Ru Ru Ru Ru Ru Ru Ru Ru Ru Ru Ru Ru Ru Ru Ru Ru Ru Ru Ru Ru Ru Ru Ru Ru Ru Ru Ru Ru Ru Ru Ru Ru Ru Ru Ru Ru Ru Ru Ru Ru Ru Ru Ru Ru Ru Ru Ru Sc", "lowest_form_A": [[0.76, 2.33, 0.0], [1.58, 4.86, 0.0], [3.11, 3.06, 1.25], [3.92, 0.54, 1.25], [3.11, 3.06, 24.13], [3.92, 0.54, 24.13], [0.76, 7.38, 0.0], [1.58, 9.9, 0.0], [3.11, 8.11, 1.25], [3.92, 5.59, 1.25], [3.11, 8.11, 24.13], [3.92, 5.59, 24.13], [5.45, 7.38, 0.0], [6.26, 9.9, 0.0], [7.79, 8.11, 1.25], [8.6, 5.59, 1.25], [7.79, 8.11, 24.13], [8.6, 5.59, 24.13], [5.45, 12.43, 0.0], [6.26, 14.95, 0.0], [7.79, 13.16, 1.25], [8.6, 10.64, 1.25], [7.79, 13.16, 24.13], [8.6, 10.64, 24.13], [1.58, 1.25, 2.33], [0.76, 3.77, 2.33], [3.91, 1.97, 3.51], [3.12, 4.5, 3.51], [1.56, 2.69, 4.63], [0.79, 0.17, 4.63], [3.9, 3.43, 5.79], [3.12, 0.91, 5.79], [0.78, 1.62, 6.91], [1.56, 4.14, 6.92], [3.12, 2.35, 8.09], [3.9, 4.87, 8.08], [0.8, 3.07, 9.25], [1.57, 0.56, 9.2], [3.9, 1.27, 10.38], [3.07, 3.78, 10.4], [0.73, 4.53, 11.42], [4.04, 2.69, 12.69], [3.18, 0.11, 12.69], [0.73, 4.53, 13.96], [3.07, 3.78, 14.98], [3.9, 1.27, 15.01], [0.8, 3.07, 16.13], [1.57, 0.56, 16.18], [3.12, 2.35, 17.29], [3.9, 4.87, 17.3], [0.78, 1.62, 18.47], [1.56, 4.14, 18.46], [3.9, 3.43, 19.59], [3.12, 0.91, 19.59], [1.56, 2.69, 20.75], [0.78, 0.17, 20.75], [3.91, 1.97, 21.87], [3.12, 4.5, 21.87], [0.76, 3.77, 23.05], [1.58, 1.25, 23.06], [1.58, 6.3, 2.33], [0.76, 8.82, 2.33], [3.9, 7.02, 3.51], [3.12, 9.54, 3.51], [1.56, 7.74, 4.63], [0.78, 5.22, 4.63], [3.9, 8.48, 5.79], [3.12, 5.94, 5.8], [0.78, 6.67, 6.92], [1.56, 9.2, 6.94], [3.13, 7.4, 8.07], [3.9, 9.93, 8.07], [0.78, 8.12, 9.19], [1.57, 5.58, 9.2], [3.91, 6.3, 10.36], [3.11, 8.83, 10.36], [1.58, 7.02, 11.44], [0.81, 9.54, 11.47], [3.94, 7.71, 12.69], [3.1, 5.2, 12.69], [1.58, 7.03, 13.94], [0.81, 9.54, 13.92], [3.11, 8.83, 15.02], [3.91, 6.3, 15.02], [0.78, 8.12, 16.2], [1.57, 5.58, 16.18], [3.13, 7.4, 17.31], [3.9, 9.93, 17.32], [0.79, 6.67, 18.46], [1.56, 9.2, 18.44], [3.9, 8.48, 19.6], [3.12, 5.94, 19.58], [1.56, 7.74, 20.76], [0.78, 5.22, 20.75], [3.91, 7.02, 21.87], [3.12, 9.54, 21.87], [0.76, 8.82, 23.05], [1.58, 6.3, 23.05], [6.26, 6.3, 2.33], [5.45, 8.82, 2.33], [8.59, 7.02, 3.51], [7.8, 9.54, 3.51], [6.24, 7.74, 4.63], [5.46, 5.22, 4.63], [8.59, 8.48, 5.79], [7.81, 5.95, 5.79], [5.47, 6.66, 6.92], [6.25, 9.19, 6.91], [7.81, 7.4, 8.07], [8.6, 9.92, 8.07], [5.46, 8.12, 9.18], [6.28, 5.6, 9.2], [8.62, 6.32, 10.38], [7.79, 8.85, 10.35], [6.24, 7.03, 11.43], [5.45, 9.55, 11.44], [8.4, 7.84, 12.69], [7.79, 5.27, 12.69], [6.25, 7.03, 13.96], [5.45, 9.55, 13.94], [7.79, 8.85, 15.03], [8.62, 6.32, 15.0], [5.45, 8.12, 16.2], [6.27, 5.6, 16.18], [7.81, 7.4, 17.31], [8.6, 9.92, 17.32], [5.47, 6.66, 18.47], [6.25, 9.19, 18.47], [8.59, 8.48, 19.59], [7.81, 5.95, 19.59], [6.24, 7.74, 20.75], [5.46, 5.22, 20.76], [8.59, 7.02, 21.88], [7.8, 9.54, 21.87], [5.44, 8.82, 23.05], [6.26, 6.3, 23.06], [6.26, 11.34, 2.33], [5.45, 13.87, 2.33], [8.59, 12.07, 3.51], [7.8, 14.59, 3.51], [6.25, 12.79, 4.63], [5.47, 10.26, 4.63], [8.59, 13.53, 5.79], [7.81, 11.0, 5.79], [5.46, 11.71, 6.91], [6.25, 14.23, 6.91], [7.8, 12.44, 8.07], [8.59, 14.98, 8.07], [5.46, 13.18, 9.19], [6.22, 10.65, 9.2], [8.61, 11.38, 10.36], [7.81, 13.9, 10.36], [6.28, 12.09, 11.43], [5.47, 14.61, 11.44], [8.59, 12.83, 12.69], [7.76, 10.33, 12.69], [6.28, 12.09, 13.95], [5.47, 14.61, 13.94], [7.8, 13.9, 15.02], [8.61, 11.38, 15.02], [5.46, 13.18, 16.19], [6.23, 10.65, 16.18], [7.8, 12.44, 17.31], [8.59, 14.98, 17.31], [5.46, 11.71, 18.47], [6.25, 14.23, 18.47], [8.59, 13.53, 19.59], [7.81, 11.0, 19.59], [6.25, 12.79, 20.75], [5.47, 10.26, 20.75], [8.59, 12.07, 21.87], [7.8, 14.59, 21.87], [5.45, 13.87, 23.05], [6.26, 11.34, 23.06], [1.46, 2.05, 12.7]], "top_of_the_easiest_route_A": [[0.76, 2.33, 0.0], [1.58, 4.86, 0.0], [3.11, 3.06, 1.25], [3.92, 0.54, 1.25], [3.11, 3.06, 24.13], [3.92, 0.54, 24.13], [0.76, 7.38, 0.0], [1.58, 9.9, 0.0], [3.11, 8.11, 1.25], [3.92, 5.59, 1.25], [3.11, 8.11, 24.13], [3.92, 5.59, 24.13], [5.45, 7.38, 0.0], [6.26, 9.9, 0.0], [7.79, 8.11, 1.25], [8.6, 5.59, 1.25], [7.79, 8.11, 24.13], [8.6, 5.59, 24.13], [5.45, 12.43, 0.0], [6.26, 14.95, 0.0], [7.79, 13.16, 1.25], [8.6, 10.64, 1.25], [7.79, 13.16, 24.13], [8.6, 10.64, 24.13], [1.58, 1.25, 2.32], [0.76, 3.77, 2.33], [3.9, 1.97, 3.51], [3.11, 4.49, 3.51], [1.55, 2.68, 4.63], [0.77, 0.16, 4.62], [3.89, 3.42, 5.79], [3.1, 0.9, 5.79], [0.76, 1.61, 6.91], [1.54, 4.13, 6.91], [3.1, 2.34, 8.09], [3.88, 4.86, 8.06], [0.75, 3.08, 9.21], [1.55, 0.51, 9.16], [3.92, 1.25, 10.35], [3.11, 3.8, 10.36], [0.73, 4.51, 11.56], [3.94, 2.71, 12.75], [3.17, 0.15, 12.75], [1.31, 3.11, 13.76], [3.22, 3.86, 15.12], [3.92, 1.28, 15.03], [0.8, 3.1, 16.23], [1.6, 0.57, 16.19], [3.14, 2.35, 17.31], [3.94, 4.89, 17.36], [0.8, 1.64, 18.45], [1.59, 4.16, 18.49], [3.92, 3.44, 19.6], [3.14, 0.92, 19.6], [1.57, 2.7, 20.76], [0.8, 0.18, 20.75], [3.92, 1.98, 21.88], [3.13, 4.5, 21.88], [0.77, 3.78, 23.06], [1.58, 1.25, 23.06], [1.58, 6.29, 2.32], [0.76, 8.82, 2.33], [3.9, 7.02, 3.51], [3.11, 9.54, 3.51], [1.55, 7.74, 4.62], [0.77, 5.21, 4.62], [3.89, 8.46, 5.78], [3.1, 5.94, 5.79], [0.76, 6.65, 6.91], [1.54, 9.17, 6.92], [3.1, 7.38, 8.08], [3.88, 9.91, 8.07], [0.76, 8.08, 9.17], [1.53, 5.54, 9.24], [3.89, 6.31, 10.38], [3.08, 8.82, 10.38], [1.57, 7.0, 11.45], [0.73, 9.44, 11.42], [3.93, 7.73, 12.7], [3.07, 5.16, 12.71], [1.57, 7.02, 13.96], [0.85, 9.58, 13.88], [3.1, 8.83, 15.02], [3.93, 6.34, 15.02], [0.79, 8.13, 16.18], [1.57, 5.61, 16.16], [3.14, 7.4, 17.32], [3.93, 9.92, 17.32], [0.81, 6.68, 18.46], [1.58, 9.21, 18.44], [3.92, 8.48, 19.6], [3.14, 5.97, 19.6], [1.57, 7.75, 20.76], [0.79, 5.22, 20.76], [3.92, 7.03, 21.88], [3.13, 9.55, 21.87], [0.77, 8.82, 23.05], [1.58, 6.3, 23.06], [6.26, 6.29, 2.32], [5.44, 8.82, 2.33], [8.58, 7.01, 3.51], [7.79, 9.54, 3.51], [6.23, 7.73, 4.62], [5.45, 5.21, 4.62], [8.57, 8.47, 5.78], [7.79, 5.94, 5.79], [5.45, 6.65, 6.9], [6.23, 9.18, 6.9], [7.78, 7.4, 8.06], [8.56, 9.92, 8.07], [5.44, 8.11, 9.18], [6.23, 5.57, 9.19], [8.51, 6.29, 10.33], [7.77, 8.83, 10.35], [6.22, 7.01, 11.43], [5.43, 9.54, 11.44], [8.43, 7.81, 12.65], [7.79, 5.25, 12.67], [6.27, 7.04, 13.95], [5.47, 9.56, 13.94], [7.84, 8.87, 15.02], [8.66, 6.34, 14.97], [5.51, 8.13, 16.18], [6.3, 5.62, 16.18], [7.84, 7.42, 17.31], [8.61, 9.93, 17.31], [5.49, 6.68, 18.47], [6.27, 9.2, 18.47], [8.6, 8.49, 19.6], [7.83, 5.96, 19.6], [6.26, 7.75, 20.76], [5.48, 5.22, 20.76], [8.6, 7.02, 21.87], [7.81, 9.55, 21.87], [5.45, 8.82, 23.06], [6.27, 6.3, 23.06], [6.26, 11.34, 2.32], [5.44, 13.86, 2.33], [8.58, 12.06, 3.51], [7.79, 14.59, 3.5], [6.23, 12.78, 4.62], [5.45, 10.26, 4.62], [8.57, 13.51, 5.78], [7.79, 10.99, 5.78], [5.44, 11.7, 6.91], [6.22, 14.22, 6.9], [7.79, 12.43, 8.07], [8.56, 14.96, 8.07], [5.43, 13.15, 9.19], [6.23, 10.63, 9.19], [8.58, 11.35, 10.37], [7.76, 13.87, 10.37], [6.22, 12.06, 11.45], [5.43, 14.59, 11.46], [8.59, 12.8, 12.73], [7.74, 10.31, 12.68], [6.27, 12.1, 13.95], [5.48, 14.63, 13.95], [7.83, 13.91, 15.02], [8.64, 11.39, 15.01], [5.49, 13.19, 16.2], [6.24, 10.66, 16.18], [7.83, 12.46, 17.31], [8.61, 14.99, 17.3], [5.48, 11.72, 18.47], [6.27, 14.25, 18.48], [8.61, 13.53, 19.59], [7.82, 11.01, 19.59], [6.26, 12.8, 20.76], [5.48, 10.27, 20.76], [8.6, 12.08, 21.87], [7.82, 14.6, 21.87], [5.45, 13.87, 23.05], [6.27, 11.35, 23.06], [1.5, 1.84, 11.6]]}, "run_times": ["search for forms and paths on the learned potential PET-MAD, 13 runs (95 to 176 atoms): 2 to 2,657 s each on 8 vCPUs (AMD EPYC, Intel Xeon).", "search for forms and paths on the learned potential PET-MAD, 2 runs (175 to 177 atoms): 1,035 to 5,158 s each on 16 vCPUs (Intel Xeon).", "force constants on the learned potential PET-MAD, from which DFT's optimiser starts, 9 runs (175 to 176 atoms): 47 to 316 s each on 8 vCPUs (AMD EPYC, Intel Xeon).", "r²SCAN relaxations of forms, paths and saddles in the DFT code, 11 runs (175 to 176 atoms): 20 to 73 s each on one H100.", "r²SCAN single point, with a search for lower electronic states, in the DFT code, 9 runs (175 to 176 atoms): 63 to 86 s each on one H100.", "PBEsol stresses of the perfect crystal, for its lattice, in the DFT code (2 atoms): 13 s on 16 vCPUs (AMD EPYC).", "PBEsol single point, with a search for lower electronic states, in the DFT code, 5 runs (175 to 176 atoms): 28 to 31 s each on one H100.", "RPBE stresses of the perfect crystal, for its lattice, in the DFT code (2 atoms): 13 s on 16 vCPUs (AMD EPYC).", "RPBE single point, with a search for lower electronic states, in the DFT code, 6 runs (175 to 176 atoms): 27 to 31 s each on one H100.", "r²SCAN single point, with a search for lower electronic states, in the DFT code (176 atoms): 61 s on one H200.", "PBEsol single point, with a search for lower electronic states, in the DFT code (176 atoms): 31 s on one H200.", "r²SCAN relaxations of forms, paths and saddles in the DFT code, 8 runs (95 to 96 atoms): 234 to 908 s each on 8 vCPUs (AMD EPYC 9755).", "r²SCAN single point, with a search for lower electronic states, in the DFT code, 8 runs (95 to 96 atoms): 676 to 1,503 s each on 8 vCPUs (AMD EPYC, AMD EPYC 9755).", "PBEsol single point, with a search for lower electronic states, in the DFT code, 4 runs (95 to 96 atoms): 238 to 597 s each on 8 vCPUs (AMD EPYC, AMD EPYC 9755).", "RPBE single point, with a search for lower electronic states, in the DFT code, 4 runs (95 to 96 atoms): 251 to 593 s each on 8 vCPUs (AMD EPYC, AMD EPYC 9755)."]}